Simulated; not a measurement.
{"material": "P2₁/c As₂Se₃(010) on Fm-3m Rb₂TeCl₆(110)", "family": "junctions of semiconductors and insulators", "design": {"substrate": "Rb2TeCl6", "film": "As2Se3", "fit": 1}, "method": "One abrupt interface between two stoichiometric slabs in vacuum, at 0 K, with the film strained to the substrate. Indices are on the axes of each space group's standard setting. Each crystal was relaxed beforehand in r²SCAN+rVV10 in VASP. The learned potential PET-MAD ranked its faces and endings, and with D3 chose the arrangement, and but for magnetic metals and some other magnets set the film's thinning and inner displacements and each slab's far face, which DFT holds as they are. r²SCAN+rVV10 in our DFT code (PAW, 480 eV, dipole correction) relaxed up to 6 Å on each side of the interface, and the same atoms of each slab alone, for up to three pairs of endings. The values are those of the pair with the highest work of separation less the cost of its two cuts, which is the potential's less what the bare slabs gain in DFT. Band edges are those of the unstrained bulk crystals in HSE06, plus any spin–orbit shift from r²SCAN in VASP, lined up by the atoms' potentials in each slab's middle, and followed to the interface along any field there.", "check_against_measurements": {"summary": "The valence offsets were compared with published measurements on 103 pairs, whatever face was measured, and the conduction offsets on 40, many of them derived from measured gaps. They were 0.91 and 0.93 eV off (root mean square). Half of the valence offsets were within 0.38 eV, but 19 missed by over 1 eV, and the worst by 3.9 eV. Sorted afterwards, those with a face that is said to be made neutral by a partly filled plane, or with a warning of a field, did no better than predicting no change, and those with a gap of over 6 eV were about 1.2 eV off. The work and the dipole are unchecked. About a fifth of the library was added after this comparison: most of its magnets, ordered alloys and semimetals, every crystal of over 24 atoms, and those with Pr, Nd or a noble gas.", "properties": {"valence offset": {"bar": "missed, with a mean error in a change of 0.92 eV, against a bar of 0.35 and 1.76 for predicting no change", "least_change_taken_as_resolved": "0.95 eV"}, "conduction offset": {"bar": "missed, with a mean error in a change of 0.70 eV, against a bar of 0.35 and 1.42 for predicting no change", "least_change_taken_as_resolved": "0.95 eV"}}}, "known_limit": "Our DFT code often warns that a k-mesh, which is shifted off Γ, lacks the crystal's symmetry. For 107 bulk crystals with that warning, the HSE06 gaps were within 0.1 eV of VASP's. Its effect on the slabs is untested.", "warnings": ["Nothing tests how far the two crystals would react in time, or whether this interface could be grown. Other faces, endings or oxygen contents can give very different values."], "caution": "Some of these results are doubtful; see the notes after them.", "substrate": {"formula": "Rb2TeCl6", "space_group": "Fm-3m", "lattice_lengths_A": [10.144, 10.144, 10.144], "face": "(110)", "cells_in_the_ending": 1, "outer_planes_before_relaxing": "Cl₂, Rb₂TeCl₂ at 1.8 Å (the cut goes through a plane of Cl₄, and leaves it partly filled, with Cl₂)", "on_the_relaxed_bare_face": "each element's outermost atom lies at a depth of 0.0 Å for Cl, 1.7 Å for Te and 2.0 Å for Rb", "hse06_gap_eV": 3.07, "r2scan_rvv10_gap_without_spin_orbit_coupling_eV": 2.66, "spin_orbit_coupling_included": true, "bare_ionisation_energy_eV": 6.94, "bare_electron_affinity_eV": 3.87}, "film": {"formula": "As2Se3", "space_group": "P2_1/c", "lattice_lengths_A": [4.306, 9.982, 12.828], "face": "(010)", "cells_in_the_ending": 1, "outer_planes_before_relaxing": "Se₂, As₂Se at 1.0 Å, As₂Se at 2.2 Å, Se₂ at 3.0 Å", "on_the_relaxed_bare_face": "each element's outermost atom lies at a depth of 0.0 Å for Se and 0.9 Å for As", "note": "The lattice lengths are the unstrained crystal's, and the bare levels the strained film's.", "hse06_gap_eV": 1.96, "r2scan_rvv10_gap_without_spin_orbit_coupling_eV": 1.47, "spin_orbit_coupling_included": true, "bare_ionisation_energy_eV": 5.57, "bare_electron_affinity_eV": 3.6}, "fit": "3 cells of As₂Se₃(010) on 2 of Rb₂TeCl₆(110), with [100] along [1-1-2], in 145.5 Å² and 258 atoms; the film is strained by −3.1% and −4.1% in the plane and +2.1% along its normal", "values": {"valence_offset_eV": 1.45, "conduction_offset_eV": 0.34, "work_of_separation_J_per_m2": 0.14, "shortest_distance_across_A": 3.22, "interface_dipole_eV": 0.07, "alignment": "staggered (type II), with the lower conduction edge in Rb₂TeCl₆ and the higher valence edge in As₂Se₃"}, "standard_errors": {}, "definitions": {"valence_offset_eV": "The film's valence edge less the substrate's.", "conduction_offset_eV": "The film's conduction edge less the substrate's.", "work_of_separation_J_per_m2": "The energy to part the interface into two relaxed slabs, with the film still strained.", "shortest_distance_across_A": "The shortest distance between an atom of the substrate and one of the film.", "interface_dipole_eV": "How far joining raises the film's levels against the substrate's, from where a common vacuum level puts them."}, "search": ["the learned potential PET-MAD, with D3's dispersion, relaxed 32 placings, and has a work of separation of 0.15 J/m² for this one", "Rb₂TeCl₆ ends, before relaxing and in one cell of its face, in Cl₂, Rb₂TeCl₂ at 1.8 Å (the cut goes through a plane of Cl₄, and leaves it partly filled, with Cl₂)", "As₂Se₃ ends, before relaxing and in one cell of its face, in Se₂, As₂Se at 1.0 Å, As₂Se at 2.2 Å, Se₂ at 3.0 Å"], "other_endings": [], "bonding": "shortest distance across 3.22 Å (Se–Cl, the film's atom first); contacts within 1.17 times their covalent radii and 0.7 Å of both atoms' shortest: none", "structure": {"cell_A": [[7.173, 10.144, 0.0], [-7.173, 10.144, 0.0], [0.0, 0.0, 60.48]], "symbols": "Cl Cl Rb Rb Te Cl Cl Cl Cl Cl Cl Rb Rb Te Cl Cl Cl Cl Cl Cl Rb Rb Te Cl Cl Cl Cl Cl Cl Rb Rb Te Cl Cl Cl Cl Cl Cl Rb Rb Te Cl Cl Cl Cl Cl Cl Rb Rb Te Cl Cl Cl Cl Cl Cl Rb Rb Te Cl Cl Cl Cl Cl Cl Rb Rb Te Cl Cl Cl Cl Cl Cl Rb Rb Te Cl Cl Cl Cl Cl Cl Rb Rb Te Cl Cl Cl Cl Cl Cl Rb Rb Te Cl Cl Cl Cl Cl Cl Rb Rb Te Cl Cl Cl Cl Se Se As As Se Se As As Se Se Se Se As As Se Se As As Se Se Se Se As As Se Se As As Se Se Se Se As As Se Se As As Se Se Se Se As As Se Se As As Se Se Se Se As As Se Se As As Se Se Se Se As As Se Se As As Se Se Se Se As As Se Se As As Se Se Se Se As As Se Se As As Se Se Se Se As As Se Se As As Se Se Se Se As As Se Se As As Se Se Se Se As As Se Se As As Se Se Se Se As As Se Se As As Se Se Se Se As As Se Se As As Se Se Se Se As As Se Se As As Se Se", "substrate_atoms": 108, "positions_from_the_learned_potential_A": [[1.71, 5.08, 6.58], [-1.7, 15.22, 6.58], [0.0, 17.55, 8.56], [0.0, 2.74, 8.55], [3.59, 5.08, 8.23], [-3.59, 12.67, 8.32], [3.59, 7.62, 8.33], [-1.78, 10.15, 10.09], [-5.4, 10.15, 10.08], [-1.83, 15.21, 10.15], [1.83, 5.07, 10.15], [-3.59, 12.71, 11.91], [3.59, 7.57, 11.91], [0.0, 0.0, 11.93], [-0.0, 17.75, 11.97], [0.0, 12.69, 11.97], [1.79, 5.07, 13.72], [-1.79, 15.22, 13.72], [-5.38, 10.14, 13.73], [-1.8, 10.14, 13.73], [0.0, 7.61, 15.52], [-0.0, 12.68, 15.52], [3.59, 5.07, 15.52], [-3.59, 12.68, 15.52], [3.59, 7.61, 15.52], [-1.8, 10.14, 17.31], [-5.38, 10.14, 17.31], [-1.79, 15.22, 17.32], [1.79, 5.07, 17.32], [-3.59, 12.68, 19.11], [3.59, 7.61, 19.11], [0.0, 0.0, 19.11], [0.0, 7.6, 19.11], [-0.0, 2.54, 19.11], [1.79, 5.07, 20.9], [-1.79, 15.22, 20.9], [-5.38, 10.14, 20.9], [-1.8, 10.14, 20.9], [-0.02, 7.6, 22.65], [-0.03, 2.51, 22.67], [-3.58, 15.21, 22.68], [-3.59, 12.66, 22.66], [3.6, 7.61, 22.64], [-1.8, 10.12, 24.49], [-5.53, 10.14, 24.45], [-1.8, 15.22, 24.54], [1.81, 5.07, 24.56], [-3.55, 12.55, 26.05], [3.58, 7.68, 26.01], [7.14, 10.17, 26.41], [-0.05, 7.57, 26.32], [-0.04, 2.57, 26.31], [-5.17, 10.25, 27.89], [-1.83, 10.24, 28.0], [1.71, 15.22, 6.58], [-1.7, 5.08, 6.58], [0.0, 7.41, 8.56], [0.0, 12.88, 8.55], [-3.59, 5.08, 8.23], [3.58, 12.67, 8.32], [-3.58, 7.62, 8.33], [5.4, 10.15, 10.09], [1.77, 10.15, 10.08], [-1.83, 5.07, 10.15], [1.83, 15.21, 10.15], [3.59, 12.71, 11.91], [-3.59, 7.57, 11.91], [0.0, 10.15, 11.93], [-0.0, 7.6, 11.97], [0.0, 2.54, 11.97], [1.79, 15.22, 13.72], [-1.79, 5.07, 13.72], [1.8, 10.14, 13.73], [5.38, 10.14, 13.73], [0.0, 17.75, 15.52], [-0.0, 2.54, 15.52], [3.59, 15.22, 15.52], [3.59, 12.68, 15.52], [-3.59, 7.61, 15.52], [5.38, 10.14, 17.31], [1.8, 10.14, 17.31], [-1.79, 5.07, 17.32], [1.79, 15.22, 17.32], [3.59, 12.68, 19.11], [-3.59, 7.61, 19.11], [0.0, 10.14, 19.11], [0.0, 17.75, 19.11], [0.0, 12.68, 19.11], [1.79, 15.22, 20.9], [-1.79, 5.07, 20.9], [1.8, 10.14, 20.9], [5.38, 10.14, 20.9], [0.0, 17.76, 22.68], [0.01, 12.66, 22.63], [-3.59, 5.09, 22.7], [3.57, 12.68, 22.69], [-3.58, 7.63, 22.68], [5.3, 10.13, 24.6], [1.67, 10.07, 24.32], [-1.81, 5.07, 24.54], [1.82, 15.27, 24.57], [3.56, 12.57, 26.08], [-3.6, 7.76, 26.18], [0.02, 10.13, 26.28], [-0.0, 17.76, 26.41], [0.08, 12.67, 26.19], [2.15, 10.05, 27.72], [5.47, 10.19, 28.33], [-0.85, 17.03, 53.9], [2.05, 9.88, 53.7], [-0.37, 14.83, 53.01], [-0.18, 9.58, 52.81], [5.31, 10.03, 52.83], [-0.66, 11.73, 51.78], [-1.38, 18.02, 51.8], [3.23, 9.75, 51.62], [0.85, 18.33, 50.93], [2.73, 11.95, 50.7], [3.45, 6.88, 48.83], [-1.86, 10.63, 48.5], [2.93, 9.07, 47.92], [0.37, 10.96, 47.66], [-0.33, 17.25, 47.71], [0.86, 8.8, 46.65], [6.35, 9.26, 46.69], [-0.66, 14.15, 46.43], [4.12, 8.94, 45.86], [-0.15, 11.96, 45.52], [-0.8, 17.16, 43.73], [2.1, 10.04, 43.41], [-0.29, 14.97, 42.82], [-0.13, 9.72, 42.56], [5.35, 10.18, 42.62], [-0.62, 11.88, 41.54], [-1.33, 18.17, 41.6], [3.29, 9.9, 41.34], [0.9, 18.5, 40.76], [2.78, 12.09, 40.43], [3.45, 6.88, 38.63], [-1.86, 10.63, 38.31], [2.93, 9.07, 37.73], [0.37, 10.96, 37.47], [-0.33, 17.25, 37.52], [0.86, 8.8, 36.46], [6.35, 9.26, 36.5], [-0.66, 14.15, 36.24], [4.12, 8.94, 35.66], [-0.15, 11.96, 35.33], [-0.94, 17.04, 33.41], [2.06, 9.83, 33.22], [-0.42, 14.82, 32.56], [-0.22, 9.52, 32.47], [5.27, 10.02, 32.27], [-0.69, 11.69, 31.47], [-1.42, 18.01, 31.26], [3.13, 9.76, 31.08], [0.85, 18.25, 30.46], [2.6, 11.99, 30.31], [-3.24, 13.65, 53.9], [-0.34, 6.5, 53.7], [-2.77, 11.45, 53.01], [-2.57, 6.2, 52.81], [2.92, 6.65, 52.83], [-3.05, 8.34, 51.78], [-3.77, 14.64, 51.8], [0.84, 6.37, 51.62], [-1.54, 14.94, 50.93], [0.34, 8.57, 50.7], [1.06, 3.5, 48.83], [-4.25, 7.25, 48.5], [0.54, 5.69, 47.92], [-2.02, 7.58, 47.66], [-2.72, 13.87, 47.71], [-1.53, 5.42, 46.65], [3.96, 5.88, 46.69], [-3.05, 10.77, 46.43], [1.73, 5.56, 45.86], [-2.54, 8.58, 45.52], [-3.19, 13.78, 43.73], [-0.29, 6.66, 43.41], [-2.68, 11.59, 42.82], [-2.52, 6.34, 42.56], [2.96, 6.8, 42.62], [-3.01, 8.49, 41.54], [-3.72, 14.79, 41.6], [0.9, 6.52, 41.34], [-1.49, 15.11, 40.76], [0.39, 8.71, 40.43], [1.06, 3.5, 38.63], [-4.25, 7.25, 38.31], [0.54, 5.69, 37.73], [-2.02, 7.58, 37.47], [-2.72, 13.87, 37.52], [-1.53, 5.42, 36.46], [3.96, 5.88, 36.5], [-3.05, 10.77, 36.24], [1.73, 5.56, 35.66], [-2.54, 8.58, 35.33], [-3.31, 13.66, 33.5], [-0.39, 6.4, 33.22], [-2.79, 11.44, 32.65], [-2.63, 6.14, 32.34], [2.89, 6.64, 32.34], [-3.09, 8.32, 31.34], [-3.81, 14.62, 31.35], [0.77, 6.35, 31.14], [-1.56, 14.88, 30.47], [0.24, 8.56, 30.34], [-5.63, 10.27, 53.9], [4.44, 13.26, 53.7], [-5.16, 8.07, 53.01], [2.21, 12.96, 52.81], [0.53, 3.27, 52.83], [1.73, 15.11, 51.78], [-6.16, 11.26, 51.8], [-1.56, 2.99, 51.62], [-3.93, 11.56, 50.93], [-2.06, 5.18, 50.7], [5.84, 10.26, 48.83], [0.54, 14.02, 48.5], [5.32, 12.45, 47.92], [2.76, 14.34, 47.66], [-5.11, 10.49, 47.71], [3.25, 12.18, 46.65], [1.57, 2.5, 46.69], [1.73, 17.53, 46.43], [-0.66, 2.18, 45.86], [2.25, 15.34, 45.52], [-5.58, 10.4, 43.73], [4.49, 13.42, 43.41], [-5.08, 8.21, 42.82], [2.26, 13.1, 42.56], [0.57, 3.42, 42.62], [1.77, 15.26, 41.54], [-6.11, 11.41, 41.6], [-1.5, 3.14, 41.34], [-3.88, 11.73, 40.76], [-2.0, 5.33, 40.43], [5.84, 10.26, 38.63], [0.54, 14.02, 38.31], [5.32, 12.45, 37.73], [2.76, 14.34, 37.47], [-5.11, 10.49, 37.52], [3.25, 12.18, 36.46], [1.57, 2.5, 36.5], [1.73, 17.53, 36.24], [-0.66, 2.18, 35.66], [2.25, 15.34, 35.33], [-5.73, 10.23, 33.42], [4.46, 13.23, 33.2], [-5.19, 8.02, 32.55], [2.18, 12.94, 32.46], [0.48, 3.21, 32.27], [1.68, 15.07, 31.38], [-6.17, 11.2, 31.26], [-1.64, 2.94, 31.07], [-3.88, 11.52, 30.54], [-2.11, 5.18, 30.21]], "relaxed_positions_A": [[1.71, 5.08, 6.58], [-1.7, 15.22, 6.58], [0.0, 17.55, 8.56], [0.0, 2.74, 8.55], [3.59, 5.08, 8.23], [-3.59, 12.67, 8.32], [3.59, 7.62, 8.33], [-1.78, 10.15, 10.09], [-5.4, 10.15, 10.08], [-1.83, 15.21, 10.15], [1.83, 5.07, 10.15], [-3.59, 12.71, 11.91], [3.59, 7.57, 11.91], [0.0, 0.0, 11.93], [-0.0, 17.75, 11.97], [0.0, 12.69, 11.97], [1.79, 5.07, 13.72], [-1.79, 15.22, 13.72], [-5.38, 10.14, 13.73], [-1.8, 10.14, 13.73], [0.0, 7.61, 15.52], [0.0, 12.68, 15.52], [3.59, 5.07, 15.52], [-3.59, 12.68, 15.52], [3.59, 7.61, 15.52], [-1.8, 10.14, 17.31], [-5.38, 10.14, 17.31], [-1.79, 15.22, 17.32], [1.79, 5.07, 17.32], [-3.59, 12.68, 19.11], [3.59, 7.61, 19.11], [0.0, 0.0, 19.11], [0.0, 7.6, 19.11], [0.0, 2.54, 19.11], [1.79, 5.07, 20.9], [-1.79, 15.22, 20.9], [-5.38, 10.14, 20.9], [-1.8, 10.14, 20.9], [-0.02, 7.61, 22.69], [-0.03, 2.5, 22.73], [-3.58, 15.21, 22.68], [-3.59, 12.67, 22.65], [3.6, 7.6, 22.64], [-1.81, 10.13, 24.44], [-5.49, 10.16, 24.44], [-1.8, 15.22, 24.52], [1.81, 5.06, 24.53], [-3.54, 12.52, 26.06], [3.61, 7.72, 26.03], [7.15, 10.17, 26.39], [-0.05, 7.57, 26.27], [-0.05, 2.58, 26.31], [-5.21, 10.25, 27.89], [-1.81, 10.23, 27.96], [1.71, 15.22, 6.58], [-1.7, 5.08, 6.58], [0.0, 7.41, 8.56], [0.0, 12.88, 8.55], [-3.59, 5.08, 8.23], [3.58, 12.67, 8.32], [-3.58, 7.62, 8.33], [5.4, 10.15, 10.09], [1.77, 10.15, 10.08], [-1.83, 5.07, 10.15], [1.83, 15.21, 10.15], [3.59, 12.71, 11.91], [-3.59, 7.57, 11.91], [0.0, 10.15, 11.93], [-0.0, 7.6, 11.97], [0.0, 2.54, 11.97], [1.79, 15.22, 13.72], [-1.79, 5.07, 13.72], [1.8, 10.14, 13.73], [5.38, 10.14, 13.73], [0.0, 17.75, 15.52], [0.0, 2.54, 15.52], [3.59, 15.22, 15.52], [3.59, 12.68, 15.52], [-3.59, 7.61, 15.52], [5.38, 10.14, 17.31], [1.8, 10.14, 17.31], [-1.79, 5.07, 17.32], [1.79, 15.22, 17.32], [3.59, 12.68, 19.11], [-3.59, 7.61, 19.11], [0.0, 10.14, 19.11], [0.0, 17.75, 19.11], [0.0, 12.68, 19.11], [1.79, 15.22, 20.9], [-1.79, 5.07, 20.9], [1.8, 10.14, 20.9], [5.38, 10.14, 20.9], [-0.0, 17.79, 22.74], [0.01, 12.65, 22.69], [-3.59, 5.08, 22.7], [3.57, 12.68, 22.68], [-3.59, 7.62, 22.67], [5.3, 10.15, 24.55], [1.7, 10.08, 24.3], [-1.81, 5.07, 24.53], [1.81, 15.26, 24.53], [3.57, 12.55, 26.13], [-3.58, 7.78, 26.18], [0.01, 10.12, 26.25], [0.01, 17.76, 26.37], [0.07, 12.67, 26.18], [2.08, 10.05, 27.73], [5.46, 10.16, 28.26], [-0.85, 16.93, 53.87], [2.06, 9.78, 53.66], [-0.37, 14.73, 52.97], [-0.18, 9.48, 52.77], [5.31, 9.93, 52.8], [-0.66, 11.62, 51.75], [-1.38, 17.92, 51.76], [3.23, 9.65, 51.59], [0.86, 18.22, 50.9], [2.73, 11.84, 50.66], [3.45, 6.78, 48.79], [-1.85, 10.53, 48.46], [2.93, 8.97, 47.89], [0.38, 10.86, 47.62], [-0.33, 17.15, 47.68], [0.87, 8.69, 46.61], [6.35, 9.16, 46.65], [-0.66, 14.05, 46.4], [4.12, 8.84, 45.82], [-0.14, 11.85, 45.49], [-0.8, 17.06, 43.7], [2.1, 9.94, 43.37], [-0.29, 14.87, 42.78], [-0.12, 9.62, 42.52], [5.35, 10.08, 42.58], [-0.62, 11.77, 41.5], [-1.32, 18.07, 41.57], [3.29, 9.8, 41.3], [0.91, 18.39, 40.72], [2.78, 11.99, 40.39], [3.45, 6.78, 38.6], [-1.85, 10.53, 38.27], [2.93, 8.97, 37.7], [0.38, 10.86, 37.43], [-0.33, 17.15, 37.48], [0.87, 8.69, 36.42], [6.35, 9.16, 36.46], [-0.66, 14.05, 36.2], [4.12, 8.84, 35.63], [-0.14, 11.85, 35.3], [-0.95, 17.04, 33.41], [2.07, 9.85, 33.21], [-0.4, 14.83, 32.56], [-0.21, 9.54, 32.49], [5.27, 10.03, 32.31], [-0.69, 11.68, 31.44], [-1.41, 18.04, 31.27], [3.15, 9.78, 31.08], [0.86, 18.26, 30.47], [2.59, 12.0, 30.32], [-3.24, 13.55, 53.87], [-0.33, 6.4, 53.66], [-2.76, 11.35, 52.97], [-2.57, 6.1, 52.77], [2.92, 6.55, 52.8], [-3.05, 8.24, 51.75], [-3.77, 14.54, 51.76], [0.84, 6.27, 51.59], [-1.53, 14.84, 50.9], [0.34, 8.46, 50.66], [1.06, 3.4, 48.79], [-4.24, 7.15, 48.46], [0.54, 5.59, 47.89], [-2.02, 7.48, 47.62], [-2.72, 13.77, 47.68], [-1.53, 5.31, 46.61], [3.96, 5.78, 46.65], [-3.05, 10.67, 46.4], [1.73, 5.46, 45.82], [-2.53, 8.47, 45.49], [-3.19, 13.68, 43.7], [-0.29, 6.56, 43.37], [-2.68, 11.49, 42.78], [-2.51, 6.23, 42.52], [2.96, 6.7, 42.58], [-3.01, 8.39, 41.5], [-3.71, 14.69, 41.57], [0.9, 6.42, 41.3], [-1.49, 15.01, 40.72], [0.39, 8.61, 40.39], [1.06, 3.4, 38.6], [-4.24, 7.15, 38.27], [0.54, 5.59, 37.7], [-2.02, 7.48, 37.43], [-2.72, 13.77, 37.48], [-1.53, 5.31, 36.42], [3.96, 5.78, 36.46], [-3.05, 10.67, 36.2], [1.73, 5.46, 35.63], [-2.53, 8.47, 35.3], [-3.32, 13.65, 33.49], [-0.37, 6.4, 33.21], [-2.78, 11.44, 32.65], [-2.62, 6.15, 32.36], [2.89, 6.64, 32.37], [-3.09, 8.31, 31.33], [-3.81, 14.63, 31.36], [0.79, 6.37, 31.13], [-1.56, 14.87, 30.47], [0.23, 8.57, 30.35], [-5.63, 10.17, 53.87], [4.45, 13.16, 53.66], [-5.15, 7.96, 52.97], [2.21, 12.86, 52.77], [0.53, 3.17, 52.8], [1.73, 15.0, 51.75], [-6.16, 11.16, 51.76], [-1.55, 2.88, 51.59], [-3.92, 11.46, 50.9], [-2.05, 5.08, 50.66], [5.84, 10.16, 48.79], [0.54, 13.91, 48.46], [5.32, 12.35, 47.89], [2.77, 14.24, 47.62], [-5.11, 10.39, 47.68], [3.26, 12.08, 46.61], [1.57, 2.4, 46.65], [1.73, 17.43, 46.4], [-0.66, 2.08, 45.82], [2.25, 15.24, 45.49], [-5.58, 10.3, 43.7], [4.49, 13.32, 43.37], [-5.07, 8.11, 42.78], [2.27, 13.0, 42.52], [0.57, 3.32, 42.58], [1.77, 15.15, 41.5], [-6.1, 11.3, 41.57], [-1.49, 3.04, 41.3], [-3.88, 11.63, 40.72], [-2.0, 5.23, 40.39], [5.84, 10.16, 38.6], [0.54, 13.91, 38.27], [5.32, 12.35, 37.7], [2.77, 14.24, 37.43], [-5.11, 10.39, 37.48], [3.26, 12.08, 36.42], [1.57, 2.4, 36.46], [1.73, 17.43, 36.2], [-0.66, 2.08, 35.63], [2.25, 15.24, 35.3], [-5.74, 10.23, 33.42], [4.46, 13.24, 33.19], [-5.17, 8.02, 32.56], [2.18, 12.96, 32.47], [0.48, 3.21, 32.31], [1.68, 15.07, 31.35], [-6.17, 11.22, 31.28], [-1.62, 2.96, 31.07], [-3.88, 11.52, 30.54], [-2.11, 5.19, 30.22]], "largest_force_eV_per_A": 0.028}, "notes_on_the_results": {"warnings": ["Rb₂TeCl₆'s bare levels, and so the dipole, are those of its partly filled plane, and may be far from a real surface's. So may the line-up, where the crystals hardly bond."]}, "run_times": ["structure search with the learned potential PET-MAD and D3 (258 atoms): 894 s on 16 vCPUs (AMD EPYC).", "r²SCAN+rVV10 potentials and edges of a bulk crystal in our DFT code, 2 runs (9 to 20 atoms): 5 to 7 s each on 16 vCPUs (AMD EPYC).", "HSE06 band edges of a bulk crystal in our DFT code, 2 runs (9 to 20 atoms): 7 to 35 s each on 16 vCPUs (AMD EPYC).", "r²SCAN+rVV10 relaxation of a slab in our DFT code, 3 runs (108 to 258 atoms): 118 to 2,488 s each on 16 vCPUs (AMD EPYC, Intel Xeon).", "r²SCAN+rVV10 single point of a slab in our DFT code, 3 runs (108 to 258 atoms): 103 to 479 s each on 16 vCPUs (Intel Xeon)."]}